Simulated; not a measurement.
{"title": "Diffusion of Pt through TiC, as an interstitial", "series": ["Guests in TiC, between the sites", "Pt in conducting carbides, between the sites"], "method": "Plane-wave PAW DFT in our DFT code, in a neutral periodic cell of the ideal crystal, of fixed size, at 0 K, with no zero-point energy or spin–orbit coupling. The learned potential PET-OMat-S 1.0 proposed starting structures, and gives none of the values. r²SCAN relaxed them with quicker settings: a 2×2×2 k-mesh, a smearing of 0.2 eV, coarser grids, larger cores for a host's late metals, and plane waves that fade out around 390 eV. r²SCAN's energies are single points at those structures, on a 6×6×6 mesh (interpolated from a coarser one) with that cutoff at 570 eV and a search for lower electronic and magnetic states, and are extrapolated from a smearing of 0.1 eV to none. PBEsol, RPBE and optB86b-vdW gave single points on the coarse mesh, with spin only where r²SCAN has moments and with those structures stretched to each one's own lattice, and take r²SCAN's correction for the mesh.", "search": "The potential found 13 forms and tried 109 paths between them. r²SCAN then made 23 relaxations, screened the saddles that could matter by single points, and made 13 climbing-image elastic bands, from bent starts. No saddle's vibrations were calculated. The search lets the guest push out a host atom that stays near, but adds no other defect to the ideal crystal. This is diffusion through the perfect lattice, while in a real film grain boundaries are often much faster.", "definitions": "The migration barrier is the highest saddle of the lowest path found on which the guest can travel without end, over the defect's lowest form. The highest saddle over the guest's own element is the solution energy plus the barrier. The guest comes from face-centred cubic Pt. The host's formation energy takes its carbon from diamond. A relaxation volume is by how much the defect would swell a free crystal, and directions are on the conventional cell's three axes.", "known_errors": "Interstitials' barriers in compounds haven't been checked against measurements. In tests, a final mesh 1.6 times as dense moved 9 barriers by 0.01 eV on average (0.4% of their size, and 0.03 eV at most), and 21 vacancies' formation energies by 0.03 eV on average (1.4% of their size, and 0.13 eV at most). Cells of twice the size moved 14 barriers by 0.09 eV on average (3.0% of their size, and 0.39 eV at most), and 12 vacancies' formation energies by 0.07 eV on average (2.3% of their size, and 0.29 eV at most). VASP in our DFT code's place moved 7 barriers by 0.01 eV on average (0.3% of their size, and 0.02 eV at most), and 4 vacancies' formation energies by 0.01 eV on average (0.3% of their size, and 0.02 eV at most). The search can miss a lower path or form. Of 53 routes that a test searched again, twice as hard and with other potentials, 4 ended with a saddle or a resting form over 0.1 eV lower, and 2 with one that much higher, by up to 23% of the barrier. ", "host": {"name": "TiC", "structure": "rock salt", "space_group": "Fm-3m (225)", "r²SCAN lattice constants, Å": [4.328, 4.328, 4.328], "r²SCAN bulk modulus, GPa": 263, "supercell": "128 sites, at least 12.24 Å from their images", "formation energy, eV per atom": {"r²SCAN": -1.04, "PBEsol": -0.93, "RPBE": -0.88, "optB86b-vdW": -0.97}, "r²SCAN mean Bader charges, e": {"Ti": 1.79, "C": -1.79}, "r²SCAN chemical potentials, in eV from the pure elements'": {"Ti-rich (where C vacancies cost nothing)": {"Ti": -1.29, "C": -0.8}, "C-rich": {"Ti": -2.09, "C": 0.0}}}, "values": {"migration barrier, eV": {"r²SCAN": 2.92, "PBEsol": 3.16, "RPBE": 2.9, "optB86b-vdW": 3.02}, "solution energy, eV": {"r²SCAN": 6.93, "PBEsol": 6.87, "RPBE": 6.51, "optB86b-vdW": 6.9}, "highest saddle over the guest's own element, eV": {"r²SCAN": 9.85, "PBEsol": 10.03, "RPBE": 9.41, "optB86b-vdW": 9.92}, "directions": "That barrier is for travel in all three dimensions.", "with the guest never resting on a host atom's site": {"lowest such form over the lowest of all, eV": {"r²SCAN": 2.76, "PBEsol": 3.04, "RPBE": 2.76, "optB86b-vdW": 2.89}, "migration barrier from that form, eV": {"r²SCAN": 0.66, "PBEsol": 0.47, "RPBE": 0.57, "optB86b-vdW": 0.49}}, "agreement": "r²SCAN, PBEsol, RPBE and optB86b-vdW put the migration barrier from 2.90 to 3.16 eV, a spread of 9% of r²SCAN's value."}, "rates": {"about": "Each is log₁₀ of a rate in s⁻¹, as ν exp(−E/kT) with that functional's energy. ν is 4.6 THz, the frequency in a sine-shaped well of the limiting hop's r²SCAN height, length and mass. That leaves out the entropy and the number of equivalent hops, which can add two or more decades, and an error of 0.1 eV is 0.75 decades at 400 °C.", "one interstitial's passages over the highest saddle": {"100 °C": {"r²SCAN": -26.7, "PBEsol": -30.0, "RPBE": -26.5, "optB86b-vdW": -28.2}, "400 °C": {"r²SCAN": -9.2, "PBEsol": -11.0, "RPBE": -9.1, "optB86b-vdW": -10.0}, "800 °C": {"r²SCAN": -1.0, "PBEsol": -2.2, "RPBE": -1.0, "optB86b-vdW": -1.5}}}, "the lowest form, in r²SCAN": {"form": "The guest is on a site of C, 0.08 Å from its centre. An atom of C (2.1 Å from the guest) lies off the sites, 1.47 Å from an atom of C.", "guest's nearest atoms' distances, Å": {"C": [2.06], "Ti": [2.39, 2.39, 2.44, 2.46, 2.46, 2.5]}, "guest's Bader charge, e": -0.86, "guest's Bader volume, Å³": 17.5, "guest's moment, μB": 0.0, "relaxation volume, Å³": 23.4, "atoms around the guest (x y z from it, Å)": "C 1.02 1.02 1.47; Ti -2.39 0.06 -0.02; Ti 0.06 -2.39 -0.02; Ti 0.07 0.07 -2.44; Ti 0.08 2.45 -0.12; Ti 2.45 0.08 -0.12; Ti -0.19 -0.19 2.49; C 0.17 2.05 2.09; C 2.05 0.17 2.09; C -2.12 -2.12 -0.02; C -2.13 0.06 -2.20; C 0.06 -2.13 -2.20; C -2.12 2.22 -0.03; C 2.22 -2.12 -0.03; C -2.20 0.03 2.17; C 0.03 -2.20 2.17; C 0.06 2.23 -2.22; C 2.23 0.06 -2.22; C 2.30 2.30 -0.10"}, "the highest saddle, in r²SCAN": {"on a hop in which": "an atom of C moves 1.84 Å and the guest moves 1.75 Å", "guest's nearest atoms' distances, Å": {"C": [1.86, 2.14, 2.14, 2.21], "Ti": [2.23, 2.28, 2.28]}, "guest's Bader charge, e": -0.24, "guest's Bader volume, Å³": 14.2, "guest's moment, μB": 0.0, "relaxation volume, Å³": 28.2, "atoms around the guest (x y z from it, Å)": "C -1.01 1.20 -1.00; C 1.46 -1.37 -0.75; C -0.75 -1.37 1.46; C 1.44 0.87 1.44; Ti -0.98 -1.75 -0.98; Ti 1.78 1.07 -0.93; Ti -0.93 1.07 1.78; Ti 1.52 -1.41 1.52; Ti -0.76 0.86 -2.96; Ti -2.97 0.86 -0.75; Ti -0.76 3.14 -0.75; C -0.77 -1.36 -2.96; C -2.96 -1.36 -0.77; C 1.46 0.88 -2.94; C -2.95 0.88 1.46; C 1.46 3.07 -0.76; C -0.77 3.07 1.46; Ti 1.42 -1.32 -2.90; Ti -2.91 -1.32 1.42"}, "path": {"about": "Energies here are r²SCAN's with the quicker settings, over form A, which is the lowest with the final ones. These hops can be repeated without end, and each round advances the guest by 2.16 Å along [0 0 1] on average.", "forms": {"A": {"energy, eV": 0.0, "form": "The guest is on a site of C, 0.08 Å from its centre. An atom of C (2.1 Å from the guest) lies off the sites, 1.47 Å from an atom of C."}, "B": {"energy, eV": 2.65, "form": "The guest lies off the sites, 1.33 Å from the nearest. Empty or shared site: Ti (1.3 Å from the guest). An atom of Ti (2.1 Å from the guest) lies off the sites, 1.95 Å from an atom of C."}}, "hops": [{"from": "A", "to": "B", "in which": "an atom of C moves 1.84 Å and the guest moves 1.75 Å", "top, eV": 2.78}, {"from": "B", "to": "A", "in which": "an atom of C moves 1.84 Å and the guest moves 1.75 Å", "top, eV": 2.78}, {"from": "A", "to": "A", "in which": "an atom of C moves 1.94 Å", "top, eV": 1.2}, {"from": "A", "to": "A", "in which": "an atom of C moves 0.76 Å", "top, eV": 0.25}]}, "run_times": ["r²SCAN relaxation of the perfect supercell, in our DFT code (128 atoms): 61 s on 16 vCPUs (AMD EPYC).", "r²SCAN single points at the full cutoff, on the fine mesh with a search for lower electronic states, and on the coarse mesh, in our DFT code, 5 runs (128 to 129 atoms): 482 to 1,262 s each on 32 vCPUs (AMD EPYC, Intel Xeon).", "single points in PBEsol, RPBE, optB86b-vdW, in our DFT code, 2 runs (128 to 129 atoms): 660 to 837 s each on 8 vCPUs (AMD EPYC, Intel Xeon).", "relaxations of a reference crystal or molecule in each functional, in our DFT code, 8 runs (1 to 8 atoms): 9 to 30 s each on 8 vCPUs (AMD EPYC).", "a search for forms and paths with the learned potential PET-OMat-S 1.0, which only proposes structures (129 atoms): 2,470 s on 8 vCPUs (Intel Xeon).", "a stretch of the search for the lowest path, which is many r²SCAN relaxations and elastic bands, in our DFT code, 4 runs (129 atoms): 2,250 to 2,849 s each on 16 vCPUs (Intel Xeon)."]}